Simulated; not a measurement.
{"film": "amorphous Ga–Zn oxide (Ga:Zn = 1:2)", "defect": "an added N₂ molecule", "series": "N₂ molecules in amorphous Ga–Zn oxide (Ga:Zn = 1:2), from site to site", "method": "Plane-wave PAW DFT in our DFT code, at the one k-point (¼, ¼, ¼) and at the film's own fixed lattice. r²SCAN found the structures, with the middle of a smooth cutoff at 330 eV in the searches and then at 540 eV. HSE06, DD-PBE0 and HISS are single points at those structures, at 510 eV. DD-PBE0 has 1/ε∞ = 0.302 of exact exchange, by the film's calculated ε∞, and HISS is a double range-separated hybrid. An even number of electrons was relaxed without spin, and then tested for a lower magnetic state in r²SCAN, but not in the hybrids. \"HSE06, relaxed\" is no single point, but has each structure converged again in HSE06. At each charge DFT relaxed starting structures about the site. Where a first round of those gave a form of the wanted sort, with an even number of electrons, a learned potential proposed more. The lowest form of that sort was taken, which needn't be the lowest in the cell. Where hops were searched, it then settled, step by step, into any lower minimum that it reaches with its charge kept, either over less than 0.2 eV or, if that minimum is no hop away, by a way no higher than its lowest hop. The film wasn't annealed about it. Only whole, neutral N₂ was searched. The first starts lay within about 3.5 Å of the chosen O, and were followed wherever they relaxed to. No dispersion correction was added, which would lower a molecule's energy in the film. Its turning and rattling are treated as harmonic vibrations, which is crude in a wide void. A formation energy counts from the free molecule at rest. The edges are from a 2×2×2 mesh through Γ. Electrons that spread over more than a quarter of the atoms are the band's, and give no value. Atoms' charges and spins, lengths and harmonic wavenumbers are r²SCAN's, the last with all but the defect's own atoms held. A free energy adds the ideal gases, those atoms' modes and an O₂'s spin states, less the chosen O's three modes for each O of the film that those atoms include or replace, and no other change in the film's vibrations or edges. To see whether the glass itself had relaxed, each of r²SCAN's forms was undone and relaxed, which can miss a gain. A form one hop away wasn't, and may include one. It's the end of a hop that was recorded, and others may end lower. In, Ga and Zn count as bonded to O, F or N within 2.65, 2.35 and 2.5 Å, and to Cl within 0.35 more. Two anions are bonded within 2.1 Å, or 2.3 with Cl. A metal's count of O leaves out an added O₂. Its bond to O is broken or made if it passes that length by 0.15 Å on both sides. Coordinates are in Å from the middle of the defect's anions, or from the O that has most of a lone hole, as are a form's distances to the chosen site and to other forms. The film's change leaves out any atom that is added or taken out, with its bonds.", "film's_making": "The film is modelled by 7 cubic, periodic and stoichiometric cells of 156 atoms, with no surface and no hydrogen of their own. A learned potential cooled each from a melt, at 30 K/ps from 1,900 to 700 K, at no pressure. Most compositions were cooled more slowly, but those like this one then tend to crystallise. 1 more of this film's cells was dropped for beginning to crystallise. r²SCAN relaxed the cells to zero pressure, though a cube keeps a shear stress of about 1 GPa, and aged them: it put a vacancy (neutral, and +2) or a proton at each O, or a hydride beside each metal atom, relaxed, undid that and relaxed again, and kept any form that was over 0.04 eV lower with no O–O or metal–metal bond. A wider search can still find lower ones. A sputtered or ALD film isn't made so, and its structure may differ.", "known_errors": "At 30 sites of ten such defects in three compositions, r²SCAN's search was repeated with up to twice the starts and other random shakes. Of their 55 forms, 51 kept their energy within 0.05 eV. The other four differed by 0.3 to 0.5 eV (20 to 35% of r²SCAN's mean gap), two each way, so a search can miss a lower form. In cells four times as large, relaxed again in r²SCAN at the lower cutoff and with no new search, 55 formation energies moved by 0.13 eV, and 39 levels by 0.12 (root mean squares; both about 9% of that gap). Those of charged added O, of two holes and of two trapped electrons moved by up to 0.5. At the same structures, 16 r²SCAN levels differed in VASP by 0.04 eV, and 47 formation energies by 0.08 (root mean squares; 3 and 6% of that gap).", "lab_check": "No energy or level of this defect in an amorphous film was compared with a measurement, so those and their trends with composition are unchecked.", "cell": {"atoms": "Ga24 Zn48 O84", "side_Å": 12.54, "film's_density_g/cm³": 5.14}, "site": "cell 6, site 88, an O that was chosen beside its cell's widest void", "cell's_gap_eV": {"r²SCAN": 1.54, "HSE06": 2.76, "DD-PBE0": 3.98, "HISS": 3.66, "HSE06, relaxed": 2.77}, "charges": [{"charge": "0", "starting_structures": "27", "it_is": "an N₂ molecule", "bonds": ["N–N at 1.095 Å"], "its_anions": [{"atom": "N", "its_metals_(and_how_many_O_each_has)": "none", "Bader_charge_e": -0.03}, {"atom": "N", "its_metals_(and_how_many_O_each_has)": "none", "Bader_charge_e": -0.04}], "from_the_chosen_site_Å": 2.76, "film's_change": {"furthest_move": "O by 0.23 Å"}, "atoms_within_3.5_Å_xyz": "N -0.03 0.34 -0.43; N 0.03 -0.34 0.43; O 1.39 -2.10 -1.45; O -0.05 2.84 0.83; Ga -1.37 2.10 1.85; Ga 0.04 -3.09 -0.61; O -0.97 0.74 2.97; O -2.74 -0.02 -1.74; O -1.71 -2.69 -0.92; Ga 1.40 -0.94 -2.87; O -2.79 1.67 0.78; Zn -2.64 1.79 -1.11; Zn 1.80 2.86 0.27; O 3.15 1.39 0.19", "its_own_atoms'_wavenumbers_cm⁻¹": [2391, 192, 161, 116, 83, 72], "formation_energy_eV": {"r²SCAN": 0.18, "HSE06": 0.51, "DD-PBE0": 0.49, "HISS": 0.44, "HSE06, relaxed": 0.51}, "to_add_for_a_free_energy_eV": {"against": "1 bar of N₂", "100 °C": 0.52}}], "note_on_the_runs": "A run of rough relaxations has up to four, with the time of all and the steps of the longest.", "run_times": ["rough r²SCAN relaxations of a search, in our DFT code, 9 runs (156 to 158 atoms): 70 to 1,447 s each on 4 vCPUs (AMD EPYC, Intel Xeon).", "relaxations with a learned potential, and not DFT (158 atoms): 5 s on one shared H100.", "r²SCAN relaxation and single point, in our DFT code, 2 runs (156 to 158 atoms): 328 to 351 s each on 8 vCPUs (Intel Xeon).", "single points in HSE06, DD-PBE0, HISS, with the search for lower states, in our DFT code, 2 runs (156 to 158 atoms): 40 to 41 s each on one H100.", "HSE06 relaxation and single point, in our DFT code, 2 runs (156 to 158 atoms): 28 to 32 s each on one H100.", "r²SCAN force constants by finite differences, in our DFT code, 2 runs (156 to 158 atoms): 176 to 407 s each on 8 vCPUs (AMD EPYC).", "the molecule N₂ in each method, with its modes, in our DFT code (2 atoms): 148 s on 8 vCPUs (AMD EPYC).", "single points in r²SCAN, HSE06, DD-PBE0, HISS, with the search for lower states, in our DFT code (156 atoms): 105 s on one H100.", "single points in HSE06, with the search for lower states, in our DFT code (156 atoms): 33 s on one H100."]}